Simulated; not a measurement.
{"formula": "CuMnSe2", "space_group": "P-42m", "property": "band gap", "method": {"name": "HSE06, without phonons or spin–orbit coupling", "program": "dft", "known_error": "In our tests HSE06 and r²SCAN disagreed on which magnets are half-metals, as on Co₂MnSi and Co₂FeSi, and we have no test of one spin's gap against measurement."}, "notes": ["HSE06 exaggerates a metal's splitting of the spins, and can make a half-metal of one that really has no such gap, or no moments.", "The calculation keeps the crystal's symmetry, so it could miss a gap that needs orbitals or charges to order, or atoms to pair.", "The remaining notes are on the crystal's structure and ground state.", "Without a U, r²SCAN can turn an insulating sulfide or selenide with moments into a metal, as r²SCAN did GaV₄S₈ in our tests, though most such metals had no gap in HSE06 either.", "r²SCAN can give a metal moments that are too large, or that the real one lacks, and can choose the wrong order."], "values": {"band_gap_eV": 0.0, "gap_of_one_spin_eV": 3.03}, "structure": {"cell": {"a": 5.75, "c": 5.426}, "sites": [["Cu", "1a", 0, 0, 0], ["Cu", "1c", 0, 0, 0.5], ["Mn", "2e", 0.5, 0, 0], ["Se", "4n", 0.2501, 0.2501, 0.2602]], "relaxed_in": "r²SCAN", "starting_structure": "a guess, made by putting other elements into another crystal's structure, and relaxing or resizing it with learned potentials"}, "ground_state": {"method": "r²SCAN", "program": "dft", "energy_above_hull_meV_per_atom": 57, "band_gap_eV": 0.0, "magnetic_order": "ferromagnetic"}, "notes_on_the_results": {"notes": ["It is a half-metal in HSE06: the minority spin has a gap of 3.03 eV, with the Fermi level about 0.7 eV above the gap's lower edge.", "In r²SCAN it is a half-metal too."]}, "run_times": {"this_property": ["HSE06 single point with band energies, 2 runs (8 atoms, 5×5×5 k-mesh, bands at 10 k-points, spin-polarised): 64 s to 2.1 min each on 16 vCPUs.", "PBEsol+U single point, 2 runs (8 atoms, 3×3×3 k-mesh, spin-polarised): 11 to 12 s each on 4 vCPUs (Intel Xeon).", "PBEsol+U search for the lowest filling of the orbitals (8 atoms, 3×3×3 k-mesh, spin-polarised, light settings): 15 s on 4 vCPUs (Intel Xeon).", "Together these used 53 vCPU-minutes."]}}